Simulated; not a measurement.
{"film": "amorphous In–Ga–Zn oxide (In:Ga:Zn = 5:1:6)", "defect": "two H in an oxygen vacancy", "series": "Pairs of H in oxygen vacancies in amorphous In–Ga–Zn oxide (In:Ga:Zn = 5:1:6), from site to site", "method": "Plane-wave PAW DFT in our DFT code, at the one k-point (¼, ¼, ¼) and at the film's own fixed lattice. r²SCAN found the structures, with the middle of a smooth cutoff at 330 eV in the searches and then at 540 eV. HSE06, DD-PBE0 and HISS are single points at those structures, at 510 eV. DD-PBE0 has 1/ε∞ = 0.256 of exact exchange, by the film's calculated ε∞, and HISS is a double range-separated hybrid. An even number of electrons was relaxed without spin, and then tested for a lower magnetic state in r²SCAN, but in the hybrids only at saddles with a narrow gap. \"HSE06, relaxed\" is no single point, but has each structure converged again in HSE06. At each charge DFT relaxed starting structures about the site, and for a full shell that stayed there a learned potential proposed more. The lowest form at the site was taken, which needn't be the lowest in the cell. Where hops were searched, it then settled, step by step, into any lower minimum that it reaches with its electrons kept, either over less than 0.2 eV or, if that minimum is no hop away, by a way no higher than its lowest hop. Values are for the settled form unless they say otherwise. At charge 0 only forms with both H on metals were searched, and others may lie lower. At +2, which was searched less widely, the pair is H₂, or one H on metal with a hydroxyl near it. A hop moves an O or H by over 1.5 Å to another site, or changes what an H is bonded to. It keeps any trapped electrons at every minimum and saddle on its way, and in r²SCAN has a barrier back of at least 0.15 eV. Its barrier is r²SCAN's highest saddle over the start, with no zero-point energy or correction for images. Where it has several, those within 0.1 eV of that one were tested too, and some lower ones, as where its prefactor is large. Its rate adds the waiting time over any of them that lengthens the wait by a quarter or more in some method. An untested one may still be the slowest. A rate is along that one way, and counts no time in any minimum but the start. A hop's end may fall further. A single hop may be undone, so these aren't the activation energies of diffusion. Climbing-image nudged elastic bands (NEBs) ran towards the likeliest neighbouring minima. A saddle was sought at each hump, and any that converged was relaxed down both sides, until saddles, or NEBs with no hump, joined the two ends, or a few rounds had run. The lowest hops found are given, with each sort of end in turn. Rates are from harmonic transition-state theory with quantum modes and no thermal expansion, times Skodje and Truhlar's tunnelling factor for a parabolic barrier. A prefactor is one saddle's rate divided by exp(−barrier/kT), so it includes the zero-point energy, which the barrier leaves out. Every method's rate has r²SCAN's prefactor, in which any other mode within 15 cm⁻¹ of zero counts as 15. The modes are the whole cell's, at the lower cutoff. Structures and charges are r²SCAN's. In, Ga and Zn count as bonded to O within 2.65, 2.35 and 2.5 Å, and to H within 2.45, 2.2 and 2.25. A bond to O is broken or made if it passes that by 0.15 Å on both sides. Coordinates are in Å from the O, the vacant site, the H or the middle of two H.", "film's_making": "The film is modelled by 7 cubic, periodic and stoichiometric cells of 162 atoms, with no surface and no hydrogen of their own. A learned potential cooled each from a melt, at 10 K/ps from 1,900 to 700 K, at no pressure. 1 more of this film's cells was dropped for beginning to crystallise. r²SCAN relaxed the cells to zero pressure, though a cube keeps a shear stress of about 1 GPa, and aged them: it put a vacancy (neutral, and +2) or a proton at each O, or a hydride beside each metal atom, relaxed, undid that and relaxed again, and kept any form that was over 0.04 eV lower with no O–O or metal–metal bond. A wider search can still find lower ones. A sputtered or ALD film isn't made so, and its structure may differ.", "known_errors": "At 34 sites r²SCAN's search was repeated with twice the effort and another seed. Of their 50 lowest barriers, 37 stayed within 0.05 eV. The rest moved by a median of 24%, and three several-fold, mostly as the defect began in another form. At the full cutoff and with opposite finite differences, 12 hops' r²SCAN prefactors moved by 0.08 of a decade (root mean square; 20%), but the harmonic approximation itself wasn't tested. Converged again in cells eight times as large, in r²SCAN at the lower cutoff, 61 barriers moved by 0.10 eV (root mean square; 12% of their mean), and most where the defect rearranges the film widely. Nine more had saddles whose filled level lay over r²SCAN's conduction edge or within 0.3 eV of it, and at least four of those ionised. Even with their electrons kept at the defect, the nine fell by 25% on average (17% in HSE06 at those structures), and two by over 75%. At the same structures, 31 r²SCAN barriers differed in VASP by 0.05 eV (root mean square; 6%). Against the RPA at the same structures, 36 barriers of defects with H were on average 12% lower in r²SCAN, and 7 to 8% in HSE06 and DD-PBE0, while HISS's scattered by 12%. For 24 of bare vacancies, the root mean square difference was 5% in HSE06 and DD-PBE0, 10% in r²SCAN and 14% in HISS.", "lab_check": "We found no measured barrier or rate that is known to be this defect's, so these values are unchecked. Models of films' anneals and transistors' drift that were built on like calculations have missed their tests against measurements.", "cell": {"atoms": "In30 Ga6 Zn36 O90", "side_Å": 12.76, "film's_density_g/cm³": 6.14}, "site": "cell 2, site 145 (In3), an O that was chosen at random, apart from its cell's others", "charges": [{"charge": "0", "start": {"vacant_O_site_in_the_perfect_film": {"its_metals_(and_how_many_O_each_has)": "In at 2.14 Å (6 O), In at 2.20 Å (5 O), In at 2.21 Å (6 O)", "Bader_charge_e": -1.31, "electron's_potential_energy_over_the_mean_at_O_eV": 0.41}, "hydrogen_is": "two H on metals", "hydrogen": [{"nearest_O_Å": 2.579, "its_metals": "In at 2.01 Å (5 O), In at 2.02 Å (5 O)", "other_H_Å": 2.472, "Bader_charge_e": -0.49}, {"nearest_O_Å": 2.611, "its_metals": "In at 1.87 Å (5 O), In at 2.08 Å (5 O), In at 2.36 Å (5 O)", "other_H_Å": 2.472, "Bader_charge_e": -0.5}]}, "search": "61 relaxations at neighbouring places, 28 NEBs and 29 saddles", "ionising": "It can give electrons to the conduction band, as it becomes H₂. In r²SCAN the lowest such way found has its top 1.20 eV over the start. That is only an upper bound, and has no rate, since the band lies well over its true edge at this k-point.", "hops": [{"hop": "H moves among the metals", "saddles_on_the_way": 3, "H_moves_Å": [3.79, 0.04], "film's_change": {"furthest_move": "O by 1.12 Å", "move_over_0.5_Å": "9 O, 1 Zn and 1 In", "bonds_broken": "3 In–O and 5 Zn–O", "bonds_made": "3 In–O and 4 Zn–O"}, "saddle": {"its_unstable_mode_moves_most": "H", "hydrogen": [{"nearest_O_Å": 2.048, "its_metals": "In at 1.70 Å (5 O)", "other_H_Å": 3.089, "Bader_charge_e": -0.27}, {"nearest_O_Å": 2.696, "its_metals": "In at 1.87 Å (5 O), In at 2.06 Å (5 O), In at 2.44 Å (4 O)", "other_H_Å": 3.089, "Bader_charge_e": -0.5}], "atoms_within_3.5_Å_of_the_moving_H_xyz": "H 0.00 0.00 0.00; In 0.10 -1.57 -0.65; O -1.13 1.65 -0.44; O 2.08 -1.09 0.95; Ga -1.02 0.99 -2.19; Zn 2.76 0.52 0.13; O -1.00 -0.78 -2.71; Zn 0.20 3.04 -0.06; H -2.48 -0.48 1.77; O -1.95 -2.34 -0.52; O 2.03 2.38 0.06; Zn 1.41 -0.92 2.75; O 0.07 0.41 3.31; O 1.39 -1.92 -2.38; In -2.93 1.64 0.66", "imaginary_wavenumber_cm⁻¹": 135}, "end": {"hydrogen_is": "two H on metals", "hydrogen": [{"nearest_O_Å": 2.323, "its_metals": "In at 1.82 Å (5 O), Zn at 2.01 Å (4 O)", "other_H_Å": 4.488, "Bader_charge_e": -0.41}, {"nearest_O_Å": 2.68, "its_metals": "In at 1.87 Å (5 O), In at 2.04 Å (5 O), In at 2.45 Å (4 O)", "other_H_Å": 4.488, "Bader_charge_e": -0.5}]}, "end_over_the_start_eV": {"r²SCAN": 0.81, "HSE06": 0.71, "DD-PBE0": 0.7, "HISS": 0.55, "HSE06, relaxed": 0.71}, "barrier_eV": {"r²SCAN": 1.03, "HSE06": 0.93, "DD-PBE0": 0.92, "HISS": 0.75, "HSE06, relaxed": 0.92}, "barrier's_range_across_methods": {"eV": 0.28, "percent_of_their_mean": 31}, "zero-point_change_eV": 0.05, "rates": {"100 °C": {"prefactor_THz": 0.67, "log10_of_the_rate_per_second": {"r²SCAN": -2.1, "HSE06": -0.7, "DD-PBE0": -0.7, "HISS": 1.7, "HSE06, relaxed": -0.5}, "range_in_decades": 3.8, "H's_rate_over_D's": 1.0}, "250 °C": {"prefactor_THz": 1.0, "log10_of_the_rate_per_second": {"r²SCAN": 2.1, "HSE06": 3.1, "DD-PBE0": 3.1, "HISS": 4.8, "HSE06, relaxed": 3.2}, "range_in_decades": 2.7, "H's_rate_over_D's": 1.1}, "400 °C": {"prefactor_THz": 1.3, "log10_of_the_rate_per_second": {"r²SCAN": 4.4, "HSE06": 5.2, "DD-PBE0": 5.2, "HISS": 6.5, "HSE06, relaxed": 5.2}, "range_in_decades": 2.1, "H's_rate_over_D's": 1.1}}}, {"hop": "H moves among the metals", "saddles_on_the_way": 2, "H_moves_Å": [5.09, 0.26], "film's_change": {"furthest_move": "O by 0.81 Å", "move_over_0.5_Å": "2 O", "bonds_broken": "1 In–O and 1 Zn–O", "bonds_made": "1 In–O and 1 Zn–O"}, "saddle": {"its_unstable_mode_moves_most": "H", "hydrogen": [{"nearest_O_Å": 2.304, "its_metals": "Zn at 1.62 Å (3 O), In at 1.94 Å (5 O)", "other_H_Å": 3.574, "Bader_charge_e": -0.43}, {"nearest_O_Å": 2.717, "its_metals": "In at 1.88 Å (5 O), In at 2.09 Å (5 O)", "other_H_Å": 3.574, "Bader_charge_e": -0.5}], "atoms_within_3.5_Å_of_the_moving_H_xyz": "H 0.00 0.00 0.00; Zn 1.00 0.87 -0.93; In -0.25 -1.03 1.62; O 0.06 -2.30 -0.03; O -0.38 2.23 -0.72; O -2.30 -0.53 0.56; O 2.57 0.80 0.22; In -2.32 1.56 -0.32; O 0.00 0.72 2.85; In -1.89 -2.25 -0.75; O 1.79 -1.32 2.25; O 1.41 0.67 -2.87; In 2.25 0.74 2.41", "imaginary_wavenumber_cm⁻¹": 102}, "end": {"hydrogen_is": "two H on metals", "hydrogen": [{"nearest_O_Å": 2.525, "its_metals": "In at 1.88 Å (4 O), In at 1.91 Å (5 O), Zn at 2.14 Å (3 O)", "other_H_Å": 5.553, "Bader_charge_e": -0.45}, {"nearest_O_Å": 2.693, "its_metals": "In at 1.87 Å (5 O), In at 2.10 Å (5 O)", "other_H_Å": 5.553, "Bader_charge_e": -0.5}]}, "end_over_the_start_eV": {"r²SCAN": -0.11, "HSE06": -0.21, "DD-PBE0": -0.22, "HISS": -0.37, "HSE06, relaxed": -0.19}, "barrier_eV": {"r²SCAN": 1.11, "HSE06": 1.1, "DD-PBE0": 1.1, "HISS": 1.07, "HSE06, relaxed": 1.1}, "barrier's_range_across_methods": {"eV": 0.04, "percent_of_their_mean": 3}, "zero-point_change_eV": 0.03, "other_saddles_that_slow_it": [{"over_r²SCAN's_highest_eV": {"r²SCAN": -0.03, "HSE06": -0.03, "DD-PBE0": -0.03, "HISS": 0.0}, "imaginary_wavenumber_cm⁻¹": 46, "zero-point_change_eV": 0.03, "prefactor_THz": {"100 °C": 3.0, "250 °C": 3.9, "400 °C": 4.4}}], "rates": {"100 °C": {"prefactor_THz": 1.7, "log10_of_the_rate_per_second": {"r²SCAN": -2.8, "HSE06": -2.7, "DD-PBE0": -2.7, "HISS": -2.4, "HSE06, relaxed": -2.7}, "range_in_decades": 0.4, "H's_rate_over_D's": 0.9}, "250 °C": {"prefactor_THz": 2.3, "log10_of_the_rate_per_second": {"r²SCAN": 1.6, "HSE06": 1.7, "DD-PBE0": 1.6, "HISS": 1.9, "HSE06, relaxed": 1.6}, "range_in_decades": 0.3, "H's_rate_over_D's": 0.9}, "400 °C": {"prefactor_THz": 2.6, "log10_of_the_rate_per_second": {"r²SCAN": 4.0, "HSE06": 4.1, "DD-PBE0": 4.0, "HISS": 4.2, "HSE06, relaxed": 4.0}, "range_in_decades": 0.2, "H's_rate_over_D's": 1.0}}, "notes": ["Its rates, and H's over D's (in r²SCAN), count the other saddle given too, while the barrier and the prefactor beside them are those of r²SCAN's highest alone. A height over it is from single points at both saddles, as the search left them, with spin tested only at a narrow gap. Relaxed HSE06 takes HSE06's."]}, {"hop": "from two H on metals to one H on metal and a hydroxyl", "saddles_on_the_way": 1, "H_moves_Å": [0.09, 2.6], "film's_change": {"furthest_move": "In by 0.98 Å", "move_over_0.5_Å": "1 In and 1 O", "bonds_broken": "3 In–O and 1 Zn–O"}, "saddle": {"its_unstable_mode_moves_most": "H", "hydrogen": [{"nearest_O_Å": 2.742, "its_metals": "In at 1.88 Å (2 O), In at 2.07 Å (5 O)", "other_H_Å": 3.414, "Bader_charge_e": -0.48}, {"nearest_O_Å": 1.512, "its_metals": "In at 1.77 Å (2 O)", "other_H_Å": 3.414, "Bader_charge_e": 0.01}], "atoms_within_3.5_Å_of_the_moving_H_xyz": "H 0.00 0.00 0.00; O -0.92 0.16 1.19; In 1.69 -0.43 -0.31; Zn -2.31 0.27 -0.19; O 0.94 2.27 -0.82; In -0.44 -1.76 2.13; O 1.52 -2.03 1.30; O -2.16 -1.27 -1.34; Ga -0.37 1.24 2.64; O 1.48 1.81 2.15; In -0.50 -1.65 -2.66; In 0.54 1.72 -2.72; O 0.01 -3.13 -1.14; O -2.47 2.01 -0.97; H 2.66 -1.63 -1.39; O 3.40 0.62 0.15", "imaginary_wavenumber_cm⁻¹": 910}, "end": {"hydrogen_is": "one H on metal and a hydroxyl", "hydrogen": [{"nearest_O_Å": 2.675, "its_metals": "In at 2.07 Å (5 O), In at 2.13 Å (2 O), In at 2.17 Å (5 O)", "other_H_Å": 4.7, "Bader_charge_e": -0.52}, {"nearest_O_Å": 1.003, "next_O_Å": 1.67, "between_those_O_Å": 2.67, "nearest_O's_metals": "Ga at 1.88 Å (5 O), Zn at 2.02 Å (4 O)", "other_H_Å": 4.7, "Bader_charge_e": 0.63}], "trapped_electrons": {"of_the_highest_filled_level": "In with 2 O has 28% (and gains 1.01 e), In with 5 O has 6% (and gains 0.15 e), In with 4 O has 4% (and gains 0.10 e)", "closest_of_those_metals": "In–In at 3.09 Å, against 3.28 in the perfect film"}}, "end_over_the_start_eV": {"r²SCAN": 0.5, "HSE06": 0.26, "DD-PBE0": 0.27, "HISS": 0.28, "HSE06, relaxed": 0.24}, "barrier_eV": {"r²SCAN": 1.68, "HSE06": 1.65, "DD-PBE0": 1.67, "HISS": 1.78, "HSE06, relaxed": 1.66}, "barrier's_range_across_methods": {"eV": 0.13, "percent_of_their_mean": 8}, "zero-point_change_eV": -0.04, "rates": {"100 °C": {"prefactor_THz": 230.0, "log10_of_the_rate_per_second": {"r²SCAN": -8.3, "HSE06": -7.9, "DD-PBE0": -8.1, "HISS": -9.7, "HSE06, relaxed": -8.0}, "range_in_decades": 1.8, "H's_rate_over_D's": 2.0}, "250 °C": {"prefactor_THz": 160.0, "log10_of_the_rate_per_second": {"r²SCAN": -1.9, "HSE06": -1.7, "DD-PBE0": -1.8, "HISS": -3.0, "HSE06, relaxed": -1.7}, "range_in_decades": 1.3, "H's_rate_over_D's": 1.6}, "400 °C": {"prefactor_THz": 150.0, "log10_of_the_rate_per_second": {"r²SCAN": 1.6, "HSE06": 1.8, "DD-PBE0": 1.7, "HISS": 0.8, "HSE06, relaxed": 1.8}, "range_in_decades": 1.0, "H's_rate_over_D's": 1.5}}, "notes": ["At the end, in r²SCAN, the highest filled level lies over the conduction edge or within 0.3 eV of it, so in a larger cell the band may take its electrons."]}]}], "note_on_the_runs": "A run of rough relaxations has up to four, with the time of all and the steps of the longest.", "run_times": ["rough r²SCAN relaxations of a search, in our DFT code, 16 runs (163 atoms): 286 to 852 s each on 8 vCPUs (AMD EPYC).", "rough r²SCAN bands, with their saddles and descents, in our DFT code, 28 runs (163 atoms): 170 to 2,973 s each on 8 vCPUs (AMD EPYC).", "r²SCAN saddle search and single point, in our DFT code, 4 runs (163 atoms): 194 to 334 s each on 8 vCPUs (AMD EPYC).", "single points in HSE06, DD-PBE0, HISS, with the search for lower states, in our DFT code, 6 runs (163 atoms): 37 to 48 s each on one H200.", "HSE06 saddle search and single point, in our DFT code, 3 runs (163 atoms): 28 to 38 s each on one H200.", "r²SCAN relaxation and single point, in our DFT code, 3 runs (163 atoms): 147 to 238 s each on 8 vCPUs (AMD EPYC).", "HSE06 relaxation and single point, in our DFT code, 3 runs (163 atoms): 20 to 24 s each on one H200.", "the whole cell's rough r²SCAN force constants, by finite differences, in our DFT code, 4 runs (163 atoms): 157 to 201 s each on one H200.", "the whole cell's rough r²SCAN force constants, by finite differences, in our DFT code (163 atoms): 182 s on one H100.", "single points in r²SCAN, HSE06, DD-PBE0, HISS, with the search for lower states, in our DFT code, 2 runs (163 atoms): 46 to 58 s each on one H100."]}